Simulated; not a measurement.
{"formula": "NH4LuCl4", "space_group": "C2/c", "property": "orbital make-up of the electronic states", "method": {"name": "r²SCAN+rVV10, with Löwdin's projections of the states", "program": "our DFT code", "known_error": "In our tests on 61 crystals, our DFT code and VASP agreed within 0.05 eV on a centre and 1 point on a share nine times in ten, but another choice of orbitals often changes a share by 10 to 60% of itself, and typically moves a centre by 0.1 eV, or by 0.3 for an early metal's d and 0.7 for a metal's p."}, "notes": ["Our DFT code projects the states on free atoms' orbitals, made orthogonal by Löwdin's method, and our own script averages over energy, so counts and shares are approximate.", "A shell's centre is the mean energy of the middle 80% of its filled states, over all its element's atoms, and its marks are the means around their 10% and 90% points. Its count includes its share of the bonds, so a formally empty shell has one too.", "What a shell has below the lowest energy that is counted, as in the 2s bands of N, O and F, is left out, so its count can be short.", "Energies are from the valence-band top, and states are counted down to −12 eV. A shell may have gaps between its marks, so its centre is a mean and needn't be a level. Weight in a distant band can pull a mark far out, and the centre too.", "The shares of the highest filled and the lowest empty state are means over any states that are degenerate with them. Those within 0.3 eV can differ, since a flatter band nearby can outweigh that state.", "The rest of the states lies in shells that aren't named, such as most elements' outer s, or in no orbital, as between the atoms. Most metals' empty p shells aren't projected on, so their neighbours' counts and shares take in part of that weight.", "The d shell of Lu is wide enough to take in part of the neighbours' states, so its weight in the filled states can be too high.", "r²SCAN puts Lu's filled 4f levels too high, so their centre is too shallow.", "These states are calculated without spin–orbit coupling, which would split Lu 4f.", "The remaining notes are on the crystal's structure and ground state.", "The gap in r²SCAN+rVV10 is typically 20 to 30% too narrow, by our tests."], "values": {"filled_shells": {"N 2p": {"electrons_per_atom": 4.2, "centre_eV": -7.35, "lower_mark_eV": -7.5, "upper_mark_eV": -6.7}, "H 1s": {"electrons_per_atom": 0.4, "centre_eV": -7.35, "lower_mark_eV": -7.5, "upper_mark_eV": -6.6}, "Lu 5d": {"electrons_per_atom": 1.3, "centre_eV": -2.0, "lower_mark_eV": -2.9, "upper_mark_eV": -0.9}, "Lu 4f": {"electrons_per_atom": 14.0, "centre_eV": -2.88, "lower_mark_eV": -3.0, "upper_mark_eV": -2.7}, "Cl 3p": {"electrons_per_atom": 5.5, "centre_eV": -1.46, "lower_mark_eV": -2.9, "upper_mark_eV": -0.3}}, "shares_within_0.3_eV_of_the_valence_band_top_percent": {"Cl 3p": 97, "Lu 5d": 1, "Lu 4f": 1, "the rest": 1}, "shares_within_0.3_eV_of_the_conduction_band_bottom_percent": {"Lu 5d": 75, "Cl 3p": 10, "H 1s": 3, "the rest": 12}, "shares_of_the_highest_filled_state_percent": {"Cl 3p": 98, "Lu 5d": 1, "Lu 4f": 1, "the rest": 1}, "shares_of_the_lowest_empty_state_percent": {"Lu 5d": 68, "Cl 3p": 8, "H 1s": 6, "the rest": 18}}, "structure": {"cell": {"a": 9.305, "b": 14.012, "c": 6.564, "beta": 123.58}, "sites": [["N", "4e", 0, 0.1332, 0.25], ["H", "8f", 0.0486, 0.1767, 0.4011], ["H", "8f", 0.098, 0.0924, 0.2701], ["Lu", "4e", 0, 0.5861, 0.25], ["Cl", "8f", 0.1634, 0.2909, 0.6864], ["Cl", "8f", 0.2026, 0.4571, 0.2128]], "relaxed_in": "r²SCAN+rVV10", "starting_structure": "a guess, made by putting other elements into another crystal's structure, and relaxing or resizing it with learned potentials"}, "ground_state": {"method": "r²SCAN+rVV10", "program": "our DFT code", "energy_above_hull_meV_per_atom": 5, "magnetic_order": "none"}, "run_times": {"this_property": ["Our DFT code, r²SCAN+rVV10 single point with density of states (20 atoms, 5×5×5 k-mesh, 10×10×10 k-mesh for the density of states): 57 s on 16 vCPUs (Intel Xeon)."]}}